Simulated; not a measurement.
{"material": "Pmn2₁ Cu₂MgSiS₄(010) on R-3m Ca₂PI(0001)", "family": "junctions of semiconductors and insulators", "design": {"substrate": "Ca2PI", "film": "Cu2MgSiS4", "fit": 1}, "method": "One abrupt interface between two stoichiometric slabs in vacuum, at 0 K, with the film strained to the substrate. Indices are on the axes of each space group's standard setting. Each crystal was relaxed beforehand in r²SCAN+rVV10 in VASP. The learned potential PET-MAD ranked its faces and endings, and with D3 chose the arrangement, and but for magnetic metals and some other magnets set the film's thinning and inner displacements and each slab's far face, which DFT holds as they are. r²SCAN+rVV10 in our DFT code (PAW, 480 eV, dipole correction) relaxed up to 6 Å on each side of the interface, and the same atoms of each slab alone, for up to three pairs of endings. The values are those of the pair with the highest work of separation less the cost of its two cuts, which is the potential's less what the bare slabs gain in DFT. Band edges are those of the unstrained bulk crystals in HSE06, plus any spin–orbit shift from r²SCAN in VASP, lined up by the atoms' potentials in each slab's middle, and followed to the interface along any field there.", "check_against_measurements": {"summary": "The valence offsets were compared with published measurements on 103 pairs, whatever face was measured, and the conduction offsets on 40, many of them derived from measured gaps. They were 0.91 and 0.93 eV off (root mean square). Half of the valence offsets were within 0.38 eV, but 19 missed by over 1 eV, and the worst by 3.9 eV. Sorted afterwards, those with a face that is said to be made neutral by a partly filled plane, or with a warning of a field, did no better than predicting no change, and those with a gap of over 6 eV were about 1.2 eV off. The work and the dipole are unchecked. About a fifth of the library was added after this comparison: most of its magnets, ordered alloys and semimetals, every crystal of over 24 atoms, and those with Pr, Nd or a noble gas.", "properties": {"valence offset": {"bar": "missed, with a mean error in a change of 0.92 eV, against a bar of 0.35 and 1.76 for predicting no change", "least_change_taken_as_resolved": "0.95 eV"}, "conduction offset": {"bar": "missed, with a mean error in a change of 0.70 eV, against a bar of 0.35 and 1.42 for predicting no change", "least_change_taken_as_resolved": "0.95 eV"}}}, "known_limit": "Our DFT code often warns that a k-mesh, which is shifted off Γ, lacks the crystal's symmetry. For 107 bulk crystals with that warning, the HSE06 gaps were within 0.1 eV of VASP's. Its effect on the slabs is untested.", "warnings": ["Nothing tests how far the two crystals would react in time, or whether this interface could be grown. Other faces, endings or oxygen contents can give very different values."], "caution": "Some of these results are doubtful; see the notes after them.", "substrate": {"formula": "Ca2PI", "space_group": "R-3m", "lattice_lengths_A": [4.289, 4.289, 22.14], "face": "(0001)", "cells_in_the_ending": 2, "outer_planes_before_relaxing": "I, Ca₂ at 2.3 Å", "on_the_relaxed_bare_face": "each element's outermost atom lies at a depth of 0.0 Å for I, 2.1 Å for Ca and 3.4 Å for P", "hse06_gap_eV": 2.32, "r2scan_rvv10_gap_without_spin_orbit_coupling_eV": 1.91, "spin_orbit_coupling_included": true, "bare_ionisation_energy_eV": 5.37, "bare_electron_affinity_eV": 3.04}, "film": {"formula": "Cu2MgSiS4", "space_group": "Pmn2_1", "lattice_lengths_A": [7.507, 6.385, 6.154], "face": "(010)", "cells_in_the_ending": 1, "outer_planes_before_relaxing": "Cu₂S₂, MgSiS at 1.0 Å, S at 1.3 Å", "on_the_relaxed_bare_face": "each element's outermost atom lies at a depth of 0.0 Å for S, 0.6 Å for Cu, 1.0 Å for Si and 1.2 Å for Mg", "note": "The lattice lengths are the unstrained crystal's, and the bare levels the strained film's.", "hse06_gap_eV": 3.11, "r2scan_rvv10_gap_without_spin_orbit_coupling_eV": 2.24, "spin_orbit_coupling_included": true, "bare_ionisation_energy_eV": 5.99, "bare_electron_affinity_eV": 2.88}, "fit": "2 cells of Cu₂MgSiS₄(010) on 6 of Ca₂PI(0001), with [100] along [1-100], in 95.6 Å² and 168 atoms; the film is strained by +4.5% and −1.0% in the plane and −1.1% along its normal", "values": {"valence_offset_eV": -0.26, "conduction_offset_eV": 0.52, "work_of_separation_J_per_m2": 0.18, "shortest_distance_across_A": 3.41, "interface_dipole_eV": 0.36, "alignment": "straddling (type I), with the lower conduction edge in Ca₂PI and the higher valence edge in Ca₂PI"}, "standard_errors": {}, "definitions": {"valence_offset_eV": "The film's valence edge less the substrate's.", "conduction_offset_eV": "The film's conduction edge less the substrate's.", "work_of_separation_J_per_m2": "The energy to part the interface into two relaxed slabs, with the film still strained.", "shortest_distance_across_A": "The shortest distance between an atom of the substrate and one of the film.", "interface_dipole_eV": "How far joining raises the film's levels against the substrate's, from where a common vacuum level puts them."}, "search": ["the learned potential PET-MAD, with D3's dispersion, relaxed 32 placings, and has a work of separation of 0.18 J/m² for this one", "Ca₂PI(0001) is made neutral by a partly filled outer plane, and ends, before relaxing and in 2 cells of its face, in I, Ca₂ at 2.3 Å", "Cu₂MgSiS₄ ends, before relaxing and in one cell of its face, in Cu₂S₂, MgSiS at 1.0 Å, S at 1.3 Å"], "other_endings": [], "bonding": "shortest distance across 3.41 Å (S–I, the film's atom first); contacts within 1.17 times their covalent radii and 0.7 Å of both atoms' shortest: none", "structure": {"cell_A": [[-6.434, -3.714, 0.0], [6.434, -11.143, 0.0], [0.0, 0.0, 56.0]], "symbols": "I Ca Ca P P Ca Ca I I Ca Ca P P Ca Ca I I Ca Ca P P Ca Ca I I Ca Ca P P Ca Ca I I Ca Ca P P Ca Ca I I Ca Ca P P Ca Ca I I Ca Ca P P Ca Ca I I Ca Ca P P Ca Ca I I Ca Ca P P Ca Ca I S S Cu Cu S Si Mg S S Mg Si S Cu Cu S S S S Cu Cu S Si Mg S S Mg Si S Cu Cu S S S S Cu Cu S Si Mg S S Mg Si S Cu Cu S S S S Cu Cu S Si Mg S S Mg Si S Cu Cu S S S S Cu Cu S Si Mg S S Mg Si S Cu Cu S S S S Cu Cu S Si Mg S S Mg Si S Cu Cu S S", "substrate_atoms": 72, "positions_from_the_learned_potential_A": [[2.02, -6.26, 7.41], [0.1, -7.37, 9.64], [4.15, -7.51, 9.46], [2.14, -8.67, 11.08], [-2.14, -8.67, 10.84], [-0.06, -9.94, 12.32], [2.19, -6.17, 12.4], [4.29, -7.43, 14.63], [-0.0, -7.43, 14.63], [2.14, -8.67, 16.92], [-2.14, -8.67, 16.92], [2.14, -6.19, 18.32], [-0.0, -9.91, 18.32], [-0.0, -7.43, 19.73], [4.29, -7.43, 19.73], [-2.14, -8.67, 22.01], [2.14, -8.67, 22.01], [2.08, -6.2, 24.28], [0.04, -9.85, 24.31], [-2.14, -11.11, 25.56], [-0.02, -7.42, 25.84], [0.11, -4.88, 27.29], [-2.24, -8.73, 27.07], [2.3, -6.22, 29.26], [-0.13, -2.55, 7.41], [-2.04, -3.66, 9.64], [2.01, -3.8, 9.46], [-0.01, -4.96, 11.08], [-4.29, -4.95, 10.84], [-2.2, -6.23, 12.32], [0.05, -2.45, 12.4], [2.14, -3.71, 14.63], [-2.14, -3.71, 14.63], [0.0, -4.95, 16.92], [-4.29, -4.95, 16.92], [-0.0, -2.48, 18.32], [-2.14, -6.19, 18.32], [-2.14, -3.71, 19.73], [2.14, -3.71, 19.73], [-4.29, -4.95, 22.01], [-0.0, -4.95, 22.01], [-0.04, -2.52, 24.28], [-2.11, -6.17, 24.37], [2.14, -3.72, 25.65], [-2.15, -3.73, 25.83], [4.4, -12.3, 27.14], [-4.39, -5.0, 27.05], [0.06, -2.28, 29.25], [4.16, -9.98, 7.41], [2.25, -11.09, 9.64], [-0.14, -0.08, 9.46], [-2.15, -1.25, 11.08], [0.0, -12.38, 10.84], [-4.34, -2.51, 12.32], [4.34, -9.88, 12.4], [6.43, -11.14, 14.63], [2.14, -11.14, 14.63], [4.29, -12.38, 16.92], [0.0, -12.38, 16.92], [4.29, -9.91, 18.32], [2.14, -13.62, 18.32], [2.14, -11.14, 19.73], [6.43, -11.14, 19.73], [-0.0, -12.38, 22.01], [4.29, -12.38, 22.01], [4.26, -9.92, 24.23], [-4.22, -2.47, 24.31], [-6.41, -3.72, 25.55], [2.15, -11.14, 25.72], [2.27, -8.61, 27.14], [-0.06, -12.42, 26.95], [4.43, -9.83, 28.99], [-2.09, -9.86, 48.59], [1.37, -7.86, 48.59], [-0.96, -11.66, 47.95], [2.37, -9.74, 47.95], [4.59, -10.01, 47.76], [2.47, -6.34, 47.59], [-0.74, -8.2, 47.38], [1.21, -11.57, 47.33], [2.79, -6.89, 45.52], [4.05, -9.07, 45.5], [0.86, -10.97, 45.29], [-0.21, -9.11, 45.16], [-5.61, -3.48, 44.39], [-2.39, -1.62, 44.38], [-0.22, -12.55, 44.3], [2.76, -10.83, 44.3], [-2.07, -9.91, 42.25], [1.4, -7.9, 42.25], [-0.76, -11.84, 42.17], [2.44, -9.97, 42.17], [4.61, -10.04, 41.36], [2.47, -6.34, 41.24], [-0.76, -8.16, 41.07], [1.21, -11.56, 41.03], [2.82, -6.91, 39.21], [4.06, -9.09, 39.17], [0.86, -10.98, 39.0], [-0.22, -9.1, 38.88], [-5.6, -3.47, 38.07], [-2.37, -1.63, 38.07], [-0.22, -12.54, 38.0], [2.76, -10.84, 37.99], [-2.06, -9.88, 35.93], [1.39, -7.89, 35.93], [-0.82, -11.83, 35.87], [2.44, -9.95, 35.88], [4.62, -10.04, 35.08], [2.47, -6.32, 34.95], [-0.77, -8.13, 34.71], [1.18, -11.52, 34.79], [2.84, -6.94, 32.93], [4.09, -9.13, 32.87], [0.87, -10.98, 32.74], [-0.22, -9.1, 32.45], [-5.65, -3.28, 32.28], [-2.54, -1.48, 32.29], [-0.19, -12.51, 31.71], [2.72, -10.82, 31.72], [-5.31, -4.29, 48.59], [-1.85, -2.29, 48.59], [-4.18, -6.09, 47.95], [-0.85, -4.17, 47.95], [1.38, -4.44, 47.76], [-0.75, -0.77, 47.59], [-3.96, -2.63, 47.38], [-2.01, -6.0, 47.33], [-0.43, -1.32, 45.52], [0.83, -3.49, 45.5], [-2.36, -5.4, 45.29], [-3.43, -3.54, 45.16], [-2.4, -9.05, 44.39], [0.83, -7.19, 44.38], [-3.43, -6.98, 44.3], [-0.45, -5.26, 44.3], [-5.29, -4.33, 42.25], [-1.82, -2.33, 42.25], [-3.98, -6.27, 42.17], [-0.78, -4.4, 42.17], [1.39, -4.46, 41.36], [-0.75, -0.76, 41.24], [-3.98, -2.59, 41.07], [-2.01, -5.99, 41.03], [-0.4, -1.34, 39.21], [0.84, -3.52, 39.17], [-2.36, -5.41, 39.0], [-3.43, -3.53, 38.88], [-2.39, -9.04, 38.07], [0.85, -7.2, 38.07], [-3.43, -6.97, 38.0], [-0.46, -5.27, 37.99], [-5.26, -4.32, 35.94], [-1.82, -2.34, 35.93], [-4.01, -6.27, 35.85], [-0.78, -4.42, 35.85], [1.39, -4.45, 35.02], [-0.74, -0.76, 34.96], [-3.99, -2.55, 34.72], [-2.04, -5.96, 34.7], [-0.39, -1.37, 32.93], [0.9, -3.56, 32.77], [-2.33, -5.43, 32.64], [-3.43, -3.53, 32.44], [-2.45, -8.85, 32.17], [0.7, -7.06, 32.22], [-3.41, -6.93, 31.57], [-0.47, -5.25, 31.62]], "relaxed_positions_A": [[2.02, -6.26, 7.41], [0.1, -7.37, 9.64], [4.15, -7.51, 9.46], [2.14, -8.67, 11.08], [-2.14, -8.67, 10.84], [-0.06, -9.94, 12.32], [2.19, -6.17, 12.4], [4.29, -7.43, 14.63], [0.0, -7.43, 14.63], [2.14, -8.67, 16.92], [-2.14, -8.67, 16.92], [2.14, -6.19, 18.32], [0.0, -9.91, 18.32], [0.0, -7.43, 19.73], [4.29, -7.43, 19.73], [-2.14, -8.67, 22.01], [2.14, -8.67, 22.01], [2.09, -6.19, 24.27], [0.04, -9.85, 24.3], [-2.13, -11.12, 25.55], [-0.01, -7.42, 25.82], [0.11, -4.88, 27.25], [-2.23, -8.73, 27.04], [2.32, -6.21, 29.26], [-0.13, -2.55, 7.41], [-2.04, -3.66, 9.64], [2.01, -3.8, 9.46], [-0.01, -4.96, 11.08], [-4.29, -4.95, 10.84], [-2.2, -6.23, 12.32], [0.05, -2.45, 12.4], [2.14, -3.71, 14.63], [-2.14, -3.71, 14.63], [0.0, -4.95, 16.92], [-4.29, -4.95, 16.92], [0.0, -2.48, 18.32], [-2.14, -6.19, 18.32], [-2.14, -3.71, 19.73], [2.14, -3.71, 19.73], [-4.29, -4.95, 22.01], [0.0, -4.95, 22.01], [-0.02, -2.52, 24.27], [-2.11, -6.17, 24.35], [2.14, -3.71, 25.65], [-2.14, -3.73, 25.81], [4.4, -12.3, 27.1], [-4.39, -4.99, 27.04], [0.06, -2.29, 29.25], [4.16, -9.98, 7.41], [2.25, -11.09, 9.64], [-0.14, -0.08, 9.46], [-2.15, -1.25, 11.08], [0.0, -12.38, 10.84], [-4.34, -2.51, 12.32], [4.34, -9.88, 12.4], [6.43, -11.14, 14.63], [2.14, -11.14, 14.63], [4.29, -12.38, 16.92], [0.0, -12.38, 16.92], [4.29, -9.91, 18.32], [2.14, -13.62, 18.32], [2.14, -11.14, 19.73], [6.43, -11.14, 19.73], [0.0, -12.38, 22.01], [4.29, -12.38, 22.01], [4.27, -9.91, 24.22], [-4.23, -2.47, 24.29], [-6.4, -3.72, 25.54], [2.15, -11.14, 25.71], [2.27, -8.61, 27.11], [-0.05, -12.42, 26.92], [4.44, -9.84, 28.98], [-2.1, -9.85, 48.62], [1.37, -7.86, 48.62], [-0.96, -11.65, 47.98], [2.36, -9.73, 47.98], [4.59, -10.0, 47.79], [2.47, -6.33, 47.62], [-0.75, -8.19, 47.41], [1.2, -11.57, 47.36], [2.79, -6.88, 45.55], [4.04, -9.06, 45.53], [0.86, -10.97, 45.32], [-0.22, -9.1, 45.19], [-5.62, -3.47, 44.42], [-2.39, -1.61, 44.41], [-0.22, -12.54, 44.34], [2.76, -10.82, 44.34], [-2.07, -9.9, 42.28], [1.39, -7.9, 42.28], [-0.77, -11.83, 42.2], [2.44, -9.96, 42.2], [4.61, -10.03, 41.39], [2.47, -6.33, 41.27], [-0.77, -8.16, 41.11], [1.2, -11.55, 41.06], [2.82, -6.91, 39.24], [4.05, -9.09, 39.2], [0.85, -10.97, 39.03], [-0.22, -9.1, 38.91], [-5.61, -3.46, 38.1], [-2.37, -1.62, 38.1], [-0.22, -12.54, 38.03], [2.75, -10.83, 38.02], [-2.07, -9.87, 35.96], [1.38, -7.89, 35.96], [-0.83, -11.82, 35.9], [2.44, -9.94, 35.9], [4.61, -10.04, 35.1], [2.47, -6.32, 34.97], [-0.78, -8.12, 34.73], [1.17, -11.52, 34.83], [2.83, -6.94, 32.95], [4.08, -9.13, 32.88], [0.87, -11.0, 32.77], [-0.23, -9.1, 32.5], [-5.65, -3.29, 32.26], [-2.53, -1.49, 32.27], [-0.2, -12.51, 31.75], [2.72, -10.82, 31.75], [-5.31, -4.28, 48.62], [-1.85, -2.28, 48.62], [-4.18, -6.08, 47.98], [-0.85, -4.16, 47.98], [1.37, -4.43, 47.79], [-0.75, -0.76, 47.62], [-3.96, -2.62, 47.41], [-2.02, -5.99, 47.36], [-0.43, -1.31, 45.55], [0.83, -3.49, 45.53], [-2.36, -5.4, 45.32], [-3.44, -3.53, 45.19], [-2.4, -9.05, 44.42], [0.82, -7.18, 44.41], [-3.44, -6.97, 44.34], [-0.46, -5.25, 44.34], [-5.29, -4.33, 42.28], [-1.82, -2.32, 42.28], [-3.99, -6.26, 42.2], [-0.78, -4.39, 42.2], [1.39, -4.46, 41.39], [-0.75, -0.76, 41.27], [-3.99, -2.59, 41.11], [-2.01, -5.98, 41.06], [-0.4, -1.34, 39.24], [0.84, -3.51, 39.2], [-2.36, -5.4, 39.03], [-3.44, -3.53, 38.91], [-2.39, -9.03, 38.1], [0.84, -7.19, 38.1], [-3.44, -6.97, 38.03], [-0.47, -5.26, 38.02], [-5.27, -4.31, 35.96], [-1.83, -2.33, 35.96], [-4.02, -6.27, 35.88], [-0.78, -4.4, 35.88], [1.38, -4.45, 35.04], [-0.74, -0.77, 34.98], [-4.0, -2.55, 34.74], [-2.04, -5.96, 34.73], [-0.39, -1.38, 32.94], [0.88, -3.56, 32.78], [-2.33, -5.44, 32.67], [-3.43, -3.53, 32.48], [-2.45, -8.87, 32.2], [0.7, -7.07, 32.2], [-3.41, -6.94, 31.61], [-0.48, -5.26, 31.65]], "largest_force_eV_per_A": 0.067}, "notes_on_the_results": {"warnings": ["Ca₂PI's bare levels, and so the dipole, are those of its partly filled plane, and may be far from a real surface's. So may the line-up, where the crystals hardly bond."]}, "run_times": ["structure search with the learned potential PET-MAD and D3 (168 atoms): 205 s on 16 vCPUs (Intel Xeon).", "r²SCAN+rVV10 potentials and edges of a bulk crystal in our DFT code, 2 runs (4 to 16 atoms): 6 to 19 s each on 16 vCPUs (AMD EPYC, Intel Xeon).", "HSE06 band edges of a bulk crystal in our DFT code, 2 runs (4 to 16 atoms): 7 to 22 s each on 16 vCPUs (AMD EPYC, Intel Xeon).", "r²SCAN+rVV10 relaxation of a slab in our DFT code, 3 runs (72 to 168 atoms): 99 to 780 s each on 16 vCPUs (Intel Xeon).", "r²SCAN+rVV10 single point of a slab in our DFT code, 3 runs (72 to 168 atoms): 32 to 500 s each on 16 vCPUs (AMD EPYC, Intel Xeon)."]}